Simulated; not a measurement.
{"reaction": "HfF4 + HI → HfF3I + HF", "what": "Protolysis in the gas: the I of HI takes the place of F on Hf, and that leaves with its H.", "about": "One reaction of two uncharged molecules in the gas. The first is a precursor for atomic layer or chemical vapour deposition, a fragment of one or the product of its earlier exchanges, and the other a co-reactant, etchant, by-product or radical that it may meet. Such reactions run where doses overlap, and are only analogues of those on a surface. The reaction was listed by rule, so the same pair may react faster in another way, and its molecules may never have been made. Each is taken as a monomer, though some, such as BH3 and many of Al's, dimerise. Formulas show which atoms are joined, and no multiple bonds.", "method": {"program": "PySCF 2.15.1, in Gaussian basis sets with density fitting. Elements beyond Kr have scalar-relativistic core potentials, and lighter ones no relativity.", "search": "The learned potential OrbMol-v2 searched each molecule's shapes, conformers and spins. It sought the path from random guesses with the bonds half made, and by drawing the free molecules together, and followed each saddle down on both sides. Isomers of one complex are taken to interconvert freely.", "structures": "The lowest few forms of each molecule and the lowest path's saddles were relaxed in ωB97X-D3(BJ), in def2-TZVP with def2-SVP on C and H. So were that path's intermediates, and the reactants' complex and the deepest one where the potential binds them by over 34 kJ/mol, in one whole spin. That functional also gave the harmonic vibrations (by finite differences), the dipoles, the Mayer bond orders and the Hirshfeld charges, whose free atoms are spherical, spin-restricted Hartree–Fock ones.", "energies": "Single points on those structures in def2-TZVPD, with no counterpoise correction. ωB97M-V is the main method, and each molecule has the spin that is lowest in it. Open shells are unrestricted, and so is a singlet saddle, pair's complex or molecule with a partly filled d shell, where ωB97X-D3(BJ) finds that lower. Those states were tested for stability only in that functional, from which the others start. The d⁰ molecules of Cr, Ru and Os were tested too, unless a doubt says otherwise, but are taken as open shells only where all four functionals prefer that by 8 kJ/mol or more, since exact exchange favours it. Other singlet molecules are restricted and untested. r²SCAN has no exact exchange, and usually puts barriers too low. Spin–orbit coupling is left out, but for the levels of free O, OH and halogen atoms, which are from separate first-order PBE0 runs in our DFT code.", "CCSD(T)": "On restricted Hartree–Fock orbitals with a frozen core, in def2-TZVPP, plus MP2's change on going to def2-QZVPP. It isn't extrapolated to a complete basis. Transition metals' outer s and p shells, and the d shells of Ga to Br and In to I, are correlated in these valence bases with no counterpoise correction, which overbinds their saddles and complexes (by up to 26 kJ/mol, or 39%, in a few tests in MP2).", "thermal_terms": "Ideal gases at 1 bar, of rigid rotors with unscaled harmonic vibrations, each in one conformer. The entropy of modes under about 100 cm⁻¹ is damped by Grimme's formula. All the methods share these terms.", "rates": "Transition-state theory from the free reactants over each saddle, with Eckart's tunnelling. That is in series with their meeting, as hard spheres 5 Å across, and with the products' parting, by detailed balance with such a meeting (or for a single product, with its falling apart at kT/h). They're forward rates, in the limit of high pressure, with any complex in a steady state. An error of 10 kJ/mol changes one eightfold at 300 °C. The shared entropies' error can be tenfold too, and isn't in the spread."}, "known_errors": ["Against measurements on small molecules, ωB97M-V missed three of our five marks. Its reaction enthalpies are off by 7 kJ/mol on average (8%) in 27 cases with no transition metal, which passed, and by 20 (24%) in 14 with one, which missed. Its 16 rates of abstraction are off threefold on average, which passed. Its 12 other rates are off twentyfold, and their changes between like cases by 106%, which missed. The worst are its only two of transition metals: Ti(NMe2)4 with NH3 is ten million times too slow, for no known reason, and Fe(CO)4 with H2, which changes spin, 20,000 times too fast. Its 20 activation energies are off by 7 kJ/mol (42%), which missed. In that order CCSD(T), which lacks that Ti case, is off by 6%, 16%, elevenfold, eightfold and 21%. Four more cases have no calculated rate. Nearly all the rates are of silanes and germanes, and none is of Mo, W, Ru, Rh or Ir, nor of an exchange between centres, a silylation, an addition to an oxo or a transfer of O.", "In 47 random cases with a rate, most of them small, a separate search from other random starts gave one over ten times higher in 1 (2%), by 300,000 times, and over ten times lower in 2.", "DFT refines only the potential's lowest saddle for a stage, unless that fails. "], "molecules": {"HfF4": {"spin": "singlet", "reacting_bonds": ["Hf–F 1.90 Å, order 0.98"], "charges_e": ["Hf +1.07"], "dipole_D": 0.01, "symmetry_number": 12}, "HI": {"spin": "singlet", "reacting_bonds": ["H–I 1.61 Å, order 0.99"], "dipole_D": 0.51, "symmetry_number": 1}, "HfF3I": {"spin": "singlet", "reacting_bonds": ["Hf–I 2.67 Å, order 1.11"], "charges_e": ["Hf +0.89"], "dipole_D": 0.33, "symmetry_number": 3}, "HF": {"spin": "singlet", "reacting_bonds": ["H–F 0.93 Å, order 0.97"], "dipole_D": 1.9, "symmetry_number": 1}}, "reaction_enthalpy_at_298_K_kJ_mol": {"ωB97M-V": 41.4, "PW6B95-D3(BJ)": 36.7, "PBE0-D3(BJ)": 32.6, "r²SCAN-D4": 41.5, "CCSD(T)": 35.7, "range": "8.9 kJ/mol, 24% of their mean size", "signs": "agree"}, "of_which_zero_point_kJ_mol": 6.9, "reaction_entropy_at_298_K_J_mol_K": 7.4, "ωB97M-V_reaction_free_energy_at_1_bar_kJ_mol": {"100 °C": 38.8, "200 °C": 38.4, "300 °C": 38.0, "400 °C": 37.6}, "paths": [{"whole_spin": "singlet", "tries": 192, "path": "The lowest found. A lower one may exist.", "stages": [{"saddle_between": "the reactants' complex and the products' complex, by descents in DFT", "imaginary_mode_cm-1": "609i", "enthalpy_over_the_free_reactants_at_298_K_kJ_mol": {"ωB97M-V": 29.2, "PW6B95-D3(BJ)": 28.9, "PBE0-D3(BJ)": 20.5, "r²SCAN-D4": 14.5, "CCSD(T)": 26.7, "range": "14.7 kJ/mol, 61% of their mean size", "signs": "agree"}, "of_which_zero_point_kJ_mol": -0.1, "entropy_at_298_K_J_mol_K": -130.3, "parting": ["Hf–F 2.08 Å, order 0.58", "H–I 1.79 Å, order 0.63"], "forming": ["Hf–I 2.99 Å, order 0.47", "H–F 1.28 Å, order 0.30"], "charge_on_the_first_reactants_atoms_e": -0.09, "structure_Å": "Hf 0.00 0.00 0.00; F -1.79 0.34 -0.99; F 0.82 -1.71 -0.02; F 0.93 0.88 -1.40; F 0.57 1.02 1.49; I -2.33 -1.03 1.56; H -2.44 -0.22 -0.04"}], "lowest_complexes_found": [{"what": "the products' complex", "enthalpy_over_the_free_reactants_at_298_K_kJ_mol": {"ωB97M-V": 0.9, "PW6B95-D3(BJ)": 0.6, "PBE0-D3(BJ)": -3.2, "r²SCAN-D4": -0.7, "range": "4.1 kJ/mol, of values near zero", "signs": "too near zero to tell"}, "entropy_at_298_K_J_mol_K": -115.7, "parting": ["Hf–F 2.42 Å, order 0.22", "H–I 2.56 Å, order 0.09"], "forming": ["Hf–I 2.74 Å, order 0.90", "H–F 0.95 Å, order 0.87"], "charge_on_the_first_reactants_atoms_e": -0.06}]}], "rates": {"°C": [100, 200, 300, 400], "log10_rate_constant_cm3_per_molecule_and_s": {"ωB97M-V": [-17.4, -16.4, -15.7, -15.2], "PW6B95-D3(BJ)": [-17.3, -16.3, -15.7, -15.2], "PBE0-D3(BJ)": [-16.1, -15.4, -14.9, -14.5], "r²SCAN-D4": [-15.4, -14.8, -14.4, -14.1], "CCSD(T)": [-17.0, -16.1, -15.5, -15.0], "range": [2.0, 1.6, 1.3, 1.1]}, "ωB97M-V_log10_chance_per_collision": [-7.7, -6.8, -6.2, -5.7], "ωB97M-V_limited_at_300_°C_by": "a saddle", "ωB97M-V_tunnelling_factor_at_the_highest_saddle": [1.0, 1.0, 1.0, 1.0]}, "run_times": ["search over shapes, conformers and spins, with the learned potential OrbMol-v2, 4 runs (2 to 5 atoms): 7 to 20 s each on 4 vCPUs (AMD EPYC, Intel Xeon).", "ωB97X-D3(BJ) relaxations and vibrations, and single points in four functionals, in PySCF, 2 runs (5 atoms): 80 to 246 s each on 8 vCPUs (AMD EPYC).", "ωB97X-D3(BJ) relaxations and vibrations, and single points in four functionals, in PySCF, 2 runs (2 atoms): 10 to 11 s each on 4 vCPUs (AMD EPYC).", "search for a reaction's path, with the learned potential OrbMol-v2, 2 runs (7 atoms): 119 to 233 s each on 16 vCPUs (AMD EPYC).", "ωB97X-D3(BJ) saddle search and vibrations, and single points in four functionals, in PySCF (7 atoms): 969 s on 8 vCPUs (AMD EPYC).", "ωB97X-D3(BJ) relaxation of a complex, its vibrations, and single points in four functionals, in PySCF (7 atoms): 263 s on 8 vCPUs (AMD EPYC).", "CCSD(T) in a triple-zeta basis, and MP2 in that and a quadruple-zeta one, in PySCF (7 atoms): 592 s on 16 vCPUs (AMD EPYC).", "CCSD(T) in a triple-zeta basis, and MP2 in that and a quadruple-zeta one, in PySCF, 2 runs (5 atoms): 209 to 326 s each on 8 vCPUs (AMD EPYC, Intel Xeon).", "CCSD(T) in a triple-zeta basis, and MP2 in that and a quadruple-zeta one, in PySCF, 2 runs (2 atoms): 4 to 5 s each on 4 vCPUs (AMD EPYC)."]}